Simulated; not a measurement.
{"material": "Pmc2₁ AlInN₂(010) [wurtzite (10-10)] on Pmn2₁ Cu₂HgSiSe₄(110)", "family": "junctions of semiconductors and insulators", "design": {"substrate": "Cu2HgSiSe4", "film": "AlInN2", "fit": 1}, "method": "One abrupt interface between two stoichiometric slabs in vacuum, at 0 K, with the film strained to the substrate. Indices are on the axes of each space group's standard setting. Each crystal was relaxed beforehand in r²SCAN+rVV10 in VASP. The learned potential PET-MAD ranked its faces and endings, and with D3 chose the arrangement, and but for magnetic metals and some other magnets set the film's thinning and inner displacements and each slab's far face, which DFT holds as they are. r²SCAN+rVV10 in our DFT code (PAW, 480 eV, dipole correction) relaxed up to 6 Å on each side of the interface, and the same atoms of each slab alone, for up to three pairs of endings. The values are those of the pair with the highest work of separation less the cost of its two cuts, which is the potential's less what the bare slabs gain in DFT. Band edges are those of the unstrained bulk crystals in HSE06, plus any spin–orbit shift from r²SCAN in VASP, lined up by the atoms' potentials in each slab's middle, and followed to the interface along any field there.", "check_against_measurements": {"summary": "The valence offsets were compared with published measurements on 103 pairs, whatever face was measured, and the conduction offsets on 40, many of them derived from measured gaps. They were 0.91 and 0.93 eV off (root mean square). Half of the valence offsets were within 0.38 eV, but 19 missed by over 1 eV, and the worst by 3.9 eV. Sorted afterwards, those with a face that is said to be made neutral by a partly filled plane, or with a warning of a field, did no better than predicting no change, and those with a gap of over 6 eV were about 1.2 eV off. The work and the dipole are unchecked. About a fifth of the library was added after this comparison: most of its magnets, ordered alloys and semimetals, every crystal of over 24 atoms, and those with Pr, Nd or a noble gas.", "properties": {"valence offset": {"bar": "missed, with a mean error in a change of 0.92 eV, against a bar of 0.35 and 1.76 for predicting no change", "least_change_taken_as_resolved": "0.95 eV"}, "conduction offset": {"bar": "missed, with a mean error in a change of 0.70 eV, against a bar of 0.35 and 1.42 for predicting no change", "least_change_taken_as_resolved": "0.95 eV"}}}, "warnings": ["Spin–orbit coupling may close or invert Cu₂HgSiSe₄'s gap, which these edges don't allow for, so they may be out by a few tenths of an eV.", "Under this face, AlInN₂'s ordered cell has planes with unlike shares of In and Al, where a random alloy's are alike. So its bare levels and the values belong to this ordering and ending, and needn't be the alloy's.", "AlInN₂ is a small ordered cell, which stands for a crystal whose mixed atoms are usually disordered. Its gap and band edges may differ from a random one's by a few tenths of an eV.", "Nothing tests how far the two crystals would react in time, or whether this interface could be grown. Other faces, endings or oxygen contents can give very different values."], "substrate": {"formula": "Cu2HgSiSe4", "space_group": "Pmn2_1", "lattice_lengths_A": [8.003, 6.772, 6.574], "face": "(110)", "cells_in_the_ending": 1, "outer_planes_before_relaxing": "HgSe, CuSe at 0.4 Å, CuSe at 1.3 Å, SiSe at 1.8 Å", "on_the_relaxed_bare_face": "each element's outermost atom lies at a depth of 0.0 Å for Se, 0.7 Å for Hg, 1.1 Å for Cu and 1.7 Å for Si", "hse06_gap_eV": 1.04, "r2scan_rvv10_gap_without_spin_orbit_coupling_eV": 0.31, "spin_orbit_coupling_included": true, "bare_ionisation_energy_eV": 5.38, "bare_electron_affinity_eV": 4.34}, "film": {"formula": "AlInN2", "space_group": "Pmc2_1", "lattice_lengths_A": [3.288, 5.762, 5.368], "face": "(010)", "cells_in_the_ending": 1, "outer_planes_before_relaxing": "InN, AlN at 1.0 Å, AlN at 2.7 Å", "on_the_relaxed_bare_face": "each element's outermost atom lies at a depth of 0.0 Å for N, 0.1 Å for In and 0.8 Å for Al", "note": "The lattice lengths are the unstrained crystal's, and the bare levels the strained film's.", "hse06_gap_eV": 2.51, "r2scan_rvv10_gap_without_spin_orbit_coupling_eV": 1.75, "spin_orbit_coupling_included": true, "bare_ionisation_energy_eV": 5.91, "bare_electron_affinity_eV": 3.4}, "fit": "4 cells of AlInN₂(010) on 1 of Cu₂HgSiSe₄(110), with [100] along [001], in 68.9 Å² and 208 atoms; the film is strained by +0.0% and −2.4% in the plane and +1.0% along its normal", "values": {"valence_offset_eV": -0.57, "conduction_offset_eV": 0.9, "work_of_separation_J_per_m2": 0.9, "shortest_distance_across_A": 1.94, "interface_dipole_eV": -0.03, "alignment": "straddling (type I), with the lower conduction edge in Cu₂HgSiSe₄ and the higher valence edge in Cu₂HgSiSe₄"}, "standard_errors": {}, "definitions": {"valence_offset_eV": "The film's valence edge less the substrate's.", "conduction_offset_eV": "The film's conduction edge less the substrate's.", "work_of_separation_J_per_m2": "The energy to part the interface into two relaxed slabs, with the film still strained.", "shortest_distance_across_A": "The shortest distance between an atom of the substrate and one of the film.", "interface_dipole_eV": "How far joining raises the film's levels against the substrate's, from where a common vacuum level puts them."}, "search": ["the learned potential PET-MAD, with D3's dispersion, relaxed 32 placings, and has a work of separation of 0.88 J/m² for this one", "Cu₂HgSiSe₄ ends, before relaxing and in one cell of its face, in HgSe, CuSe at 0.4 Å, CuSe at 1.3 Å, SiSe at 1.8 Å", "AlInN₂ ends, before relaxing and in one cell of its face, in InN, AlN at 1.0 Å, AlN at 2.7 Å", "AlInN₂'s indices are on its ordered cell's axes, and its (010) is the (10-10) face of its parent wurtzite"], "other_endings": [], "bonding": "shortest distance across 1.94 Å (N–Cu, the film's atom first); contacts within 1.17 times their covalent radii and 0.7 Å of both atoms' shortest: N–Cu 1.5 per nm² at 1.94 Å, N–Hg 1.5 per nm² at 2.17 Å, In–Cu 1.5 per nm² at 2.58 Å, In–Se 2.9 per nm² at 2.68–2.71 Å", "structure": {"cell_A": [[6.574, 0.0, 0.0], [0.0, 10.484, 0.0], [0.0, 0.0, 61.44]], "symbols": "Hg Se Cu Se Cu Se Si Se Se Si Se Cu Se Cu Se Hg Hg Se Cu Se Cu Se Si Se Se Si Se Cu Se Cu Se Hg Hg Se Cu Se Cu Se Si Se Se Si Se Cu Se Cu Se Hg Hg Se Cu Se Cu Se Si Se Se Si Se Cu Se Cu Se Hg Hg Se Cu Se Cu Se Si Se Se Si Se Cu Se Cu Se Hg In N Al N N Al N In In N Al N N Al N In In N Al N N Al N In In N Al N N Al N In In N Al N N Al N In In N Al N N Al N In In N Al N N Al N In In N Al N N Al N In In N Al N N Al N In In N Al N N Al N In In N Al N N Al N In In N Al N N Al N In In N Al N N Al N In In N Al N N Al N In In N Al N N Al N In In N Al N N Al N In", "substrate_atoms": 80, "positions_from_the_learned_potential_A": [[6.31, 10.17, 7.42], [3.85, 9.75, 6.77], [3.16, 1.23, 7.86], [0.99, 1.95, 7.28], [6.24, 6.21, 8.67], [4.08, 6.26, 7.87], [3.35, 8.3, 8.47], [1.03, 8.16, 8.56], [4.4, 2.77, 9.11], [0.1, 2.55, 9.3], [1.03, 4.6, 9.66], [3.46, 4.91, 9.71], [4.19, 9.03, 10.5], [0.02, 9.26, 10.44], [0.64, 1.05, 10.97], [3.31, 1.07, 10.91], [6.56, 5.49, 11.96], [3.91, 5.48, 11.97], [3.29, 7.77, 12.35], [0.91, 8.0, 12.38], [0.01, 1.87, 13.13], [4.2, 1.94, 13.35], [3.34, 4.05, 13.67], [1.05, 3.91, 13.83], [4.33, 8.8, 14.24], [0.05, 8.66, 14.4], [0.91, 0.29, 14.72], [3.29, 0.35, 14.95], [4.2, 4.71, 15.69], [0.01, 4.94, 15.72], [0.62, 7.23, 16.11], [3.28, 7.22, 16.11], [6.56, 1.12, 17.13], [3.91, 1.11, 17.14], [3.29, 3.39, 17.52], [0.91, 3.63, 17.55], [0.01, 7.98, 18.29], [4.2, 8.05, 18.52], [3.34, 10.15, 18.84], [1.05, 10.01, 19.0], [4.33, 4.43, 19.41], [0.05, 4.29, 19.57], [0.91, 6.4, 19.89], [3.29, 6.46, 20.12], [4.2, 0.33, 20.86], [0.01, 0.57, 20.89], [0.62, 2.85, 21.28], [3.28, 2.84, 21.28], [6.56, 7.23, 22.3], [3.91, 7.22, 22.31], [3.29, 9.5, 22.69], [0.91, 9.74, 22.72], [0.01, 3.61, 23.46], [4.2, 3.67, 23.69], [3.34, 5.78, 24.01], [1.05, 5.64, 24.17], [4.33, 0.06, 24.58], [0.05, 10.4, 24.74], [0.91, 2.02, 25.06], [3.29, 2.09, 25.29], [4.2, 6.44, 26.03], [0.01, 6.68, 26.06], [0.58, 9.0, 26.48], [3.19, 8.88, 26.28], [6.57, 2.66, 27.55], [3.91, 2.76, 27.53], [3.28, 5.12, 27.89], [0.89, 5.26, 27.76], [0.04, 9.88, 28.68], [4.2, 9.62, 28.66], [3.39, 1.2, 29.15], [1.15, 1.36, 29.68], [4.37, 5.96, 29.87], [0.16, 6.2, 29.7], [0.81, 8.26, 30.26], [3.07, 7.92, 29.85], [4.66, 1.64, 30.97], [0.74, 2.56, 31.75], [1.01, 4.94, 31.36], [4.04, 4.22, 31.74], [3.92, 3.79, 54.55], [3.92, 5.83, 54.67], [5.57, 6.27, 53.86], [5.57, 8.13, 53.63], [5.57, 5.52, 52.09], [5.57, 3.67, 51.89], [3.92, 8.41, 51.06], [3.92, 6.25, 50.98], [3.92, 3.64, 48.96], [3.92, 5.8, 48.86], [5.56, 6.29, 47.99], [5.56, 8.16, 47.84], [5.56, 5.53, 46.28], [5.56, 3.67, 46.13], [3.92, 8.42, 45.25], [3.92, 6.26, 45.16], [3.92, 3.64, 43.14], [3.92, 5.8, 43.04], [5.56, 6.29, 42.17], [5.56, 8.16, 42.02], [5.56, 5.53, 40.46], [5.56, 3.67, 40.31], [3.92, 8.42, 39.43], [3.92, 6.26, 39.34], [3.92, 3.64, 37.32], [3.93, 5.79, 37.22], [5.59, 6.27, 36.37], [5.56, 8.13, 36.23], [5.63, 5.51, 34.62], [5.62, 3.63, 34.48], [3.92, 8.44, 33.65], [3.92, 6.4, 33.75], [3.92, 9.03, 54.55], [3.92, 0.59, 54.67], [5.57, 1.03, 53.86], [5.57, 2.89, 53.63], [5.57, 0.28, 52.09], [5.57, 8.91, 51.89], [3.92, 3.17, 51.06], [3.92, 1.0, 50.98], [3.92, 8.88, 48.96], [3.92, 0.56, 48.86], [5.56, 1.05, 47.99], [5.56, 2.91, 47.84], [5.56, 0.29, 46.28], [5.56, 8.91, 46.13], [3.92, 3.18, 45.25], [3.92, 1.02, 45.16], [3.92, 8.88, 43.14], [3.92, 0.56, 43.04], [5.56, 1.05, 42.17], [5.56, 2.91, 42.02], [5.56, 0.29, 40.46], [5.56, 8.91, 40.31], [3.92, 3.18, 39.43], [3.92, 1.02, 39.34], [3.92, 8.88, 37.33], [3.92, 0.56, 37.25], [5.55, 1.05, 36.37], [5.57, 2.91, 36.21], [5.48, 0.28, 34.67], [5.53, 8.9, 34.5], [3.92, 3.22, 33.67], [3.91, 1.03, 33.5], [0.63, 3.79, 54.55], [0.64, 5.83, 54.67], [2.28, 6.27, 53.86], [2.28, 8.13, 53.63], [2.28, 5.52, 52.09], [2.28, 3.67, 51.89], [0.64, 8.41, 51.06], [0.63, 6.25, 50.98], [0.63, 3.64, 48.96], [0.63, 5.8, 48.86], [2.28, 6.29, 47.99], [2.28, 8.16, 47.84], [2.28, 5.53, 46.28], [2.28, 3.67, 46.13], [0.63, 8.42, 45.25], [0.63, 6.26, 45.16], [0.63, 3.64, 43.14], [0.63, 5.8, 43.04], [2.28, 6.29, 42.17], [2.28, 8.16, 42.02], [2.28, 5.53, 40.46], [2.28, 3.67, 40.31], [0.63, 8.42, 39.43], [0.63, 6.26, 39.34], [0.64, 3.62, 37.33], [0.64, 5.78, 37.24], [2.26, 6.28, 36.38], [2.28, 8.13, 36.24], [2.22, 5.51, 34.64], [2.23, 3.64, 34.48], [0.63, 8.57, 33.72], [0.64, 6.47, 33.53], [0.63, 9.03, 54.55], [0.64, 0.59, 54.67], [2.28, 1.03, 53.86], [2.28, 2.89, 53.63], [2.28, 0.28, 52.09], [2.28, 8.91, 51.89], [0.64, 3.17, 51.06], [0.63, 1.0, 50.98], [0.63, 8.88, 48.96], [0.63, 0.56, 48.86], [2.28, 1.05, 47.99], [2.28, 2.91, 47.84], [2.28, 0.29, 46.28], [2.28, 8.91, 46.13], [0.63, 3.18, 45.25], [0.63, 1.02, 45.16], [0.63, 8.88, 43.14], [0.63, 0.56, 43.04], [2.28, 1.05, 42.17], [2.28, 2.91, 42.02], [2.28, 0.29, 40.46], [2.28, 8.91, 40.31], [0.63, 3.18, 39.43], [0.63, 1.02, 39.34], [0.63, 8.88, 37.32], [0.64, 0.56, 37.22], [2.29, 1.05, 36.37], [2.28, 2.91, 36.21], [2.35, 0.28, 34.67], [2.31, 8.89, 34.5], [0.64, 2.96, 33.64], [0.63, 0.74, 33.6]], "relaxed_positions_A": [[6.31, 10.17, 7.42], [3.85, 9.75, 6.77], [3.16, 1.23, 7.86], [0.99, 1.95, 7.28], [6.24, 6.21, 8.67], [4.08, 6.26, 7.87], [3.35, 8.3, 8.47], [1.03, 8.16, 8.56], [4.4, 2.77, 9.11], [0.1, 2.55, 9.3], [1.03, 4.6, 9.66], [3.46, 4.91, 9.71], [4.19, 9.03, 10.5], [0.02, 9.26, 10.44], [0.64, 1.05, 10.97], [3.31, 1.07, 10.91], [6.56, 5.49, 11.96], [3.91, 5.48, 11.97], [3.29, 7.77, 12.35], [0.91, 8.0, 12.38], [0.01, 1.87, 13.13], [4.2, 1.94, 13.35], [3.34, 4.05, 13.67], [1.05, 3.91, 13.83], [4.33, 8.8, 14.24], [0.05, 8.66, 14.4], [0.91, 0.29, 14.72], [3.29, 0.35, 14.95], [4.2, 4.71, 15.69], [0.01, 4.94, 15.72], [0.62, 7.23, 16.11], [3.28, 7.22, 16.11], [6.56, 1.12, 17.13], [3.91, 1.11, 17.14], [3.29, 3.39, 17.52], [0.91, 3.63, 17.55], [0.01, 7.98, 18.29], [4.2, 8.05, 18.52], [3.34, 10.15, 18.84], [1.05, 10.01, 19.0], [4.33, 4.43, 19.41], [0.05, 4.29, 19.57], [0.91, 6.4, 19.89], [3.29, 6.46, 20.12], [4.2, 0.33, 20.86], [0.01, 0.57, 20.89], [0.62, 2.85, 21.28], [3.28, 2.84, 21.28], [6.56, 7.23, 22.3], [3.91, 7.22, 22.31], [3.29, 9.5, 22.69], [0.91, 9.74, 22.72], [0.01, 3.61, 23.46], [4.2, 3.67, 23.69], [3.34, 5.78, 24.01], [1.05, 5.64, 24.17], [4.33, 0.06, 24.58], [0.05, 10.4, 24.74], [0.91, 2.02, 25.06], [3.29, 2.09, 25.29], [4.2, 6.44, 26.03], [0.01, 6.68, 26.06], [0.58, 9.0, 26.48], [3.18, 8.89, 26.29], [6.59, 2.68, 27.55], [3.92, 2.78, 27.52], [3.3, 5.12, 27.89], [0.9, 5.28, 27.76], [0.03, 9.89, 28.66], [4.2, 9.63, 28.65], [3.37, 1.22, 29.14], [1.13, 1.37, 29.66], [4.36, 5.97, 29.88], [0.16, 6.22, 29.71], [0.8, 8.29, 30.24], [3.07, 7.94, 29.85], [4.64, 1.62, 30.97], [0.71, 2.57, 31.77], [1.01, 4.95, 31.35], [4.06, 4.2, 31.76], [3.93, 3.78, 54.58], [3.93, 5.83, 54.69], [5.57, 6.27, 53.89], [5.57, 8.13, 53.65], [5.57, 5.51, 52.12], [5.57, 3.66, 51.91], [3.93, 8.41, 51.08], [3.93, 6.24, 51.0], [3.93, 3.63, 48.98], [3.93, 5.8, 48.88], [5.57, 6.29, 48.01], [5.57, 8.15, 47.86], [5.57, 5.53, 46.3], [5.57, 3.66, 46.15], [3.93, 8.42, 45.28], [3.93, 6.25, 45.18], [3.93, 3.63, 43.16], [3.93, 5.8, 43.06], [5.57, 6.29, 42.19], [5.57, 8.15, 42.04], [5.57, 5.53, 40.48], [5.57, 3.66, 40.33], [3.93, 8.42, 39.46], [3.93, 6.25, 39.36], [3.93, 3.64, 37.34], [3.93, 5.79, 37.24], [5.59, 6.27, 36.38], [5.56, 8.13, 36.24], [5.63, 5.5, 34.64], [5.62, 3.63, 34.49], [3.92, 8.44, 33.65], [3.92, 6.39, 33.74], [3.93, 9.03, 54.58], [3.93, 0.58, 54.69], [5.57, 1.03, 53.89], [5.57, 2.88, 53.65], [5.57, 0.27, 52.12], [5.57, 8.9, 51.91], [3.93, 3.16, 51.08], [3.93, 1.0, 51.0], [3.93, 8.87, 48.98], [3.93, 0.55, 48.88], [5.57, 1.04, 48.01], [5.57, 2.91, 47.86], [5.57, 0.29, 46.3], [5.57, 8.91, 46.15], [3.93, 3.18, 45.28], [3.93, 1.01, 45.18], [3.93, 8.87, 43.16], [3.93, 0.55, 43.06], [5.57, 1.04, 42.19], [5.57, 2.91, 42.04], [5.57, 0.29, 40.48], [5.57, 8.91, 40.33], [3.93, 3.18, 39.46], [3.93, 1.01, 39.36], [3.93, 8.87, 37.34], [3.93, 0.56, 37.26], [5.56, 1.05, 36.38], [5.57, 2.9, 36.22], [5.5, 0.27, 34.68], [5.54, 8.88, 34.49], [3.93, 3.21, 33.69], [3.92, 1.03, 33.52], [0.64, 3.78, 54.58], [0.64, 5.83, 54.69], [2.29, 6.27, 53.89], [2.29, 8.13, 53.65], [2.29, 5.51, 52.12], [2.29, 3.66, 51.91], [0.64, 8.41, 51.08], [0.64, 6.24, 51.0], [0.64, 3.63, 48.98], [0.64, 5.8, 48.88], [2.28, 6.29, 48.01], [2.28, 8.15, 47.86], [2.28, 5.53, 46.3], [2.28, 3.66, 46.15], [0.64, 8.42, 45.28], [0.64, 6.25, 45.18], [0.64, 3.63, 43.16], [0.64, 5.8, 43.06], [2.28, 6.29, 42.19], [2.28, 8.15, 42.04], [2.28, 5.53, 40.48], [2.28, 3.66, 40.33], [0.64, 8.42, 39.46], [0.64, 6.25, 39.36], [0.64, 3.62, 37.34], [0.64, 5.78, 37.26], [2.27, 6.27, 36.39], [2.29, 8.13, 36.24], [2.23, 5.51, 34.66], [2.24, 3.63, 34.49], [0.64, 8.54, 33.72], [0.64, 6.45, 33.54], [0.64, 9.03, 54.58], [0.64, 0.58, 54.69], [2.29, 1.03, 53.89], [2.29, 2.88, 53.65], [2.29, 0.27, 52.12], [2.29, 8.9, 51.91], [0.64, 3.16, 51.08], [0.64, 1.0, 51.0], [0.64, 8.87, 48.98], [0.64, 0.55, 48.88], [2.28, 1.04, 48.01], [2.28, 2.91, 47.86], [2.28, 0.29, 46.3], [2.28, 8.91, 46.15], [0.64, 3.18, 45.28], [0.64, 1.01, 45.18], [0.64, 8.87, 43.16], [0.64, 0.55, 43.06], [2.28, 1.04, 42.19], [2.28, 2.91, 42.04], [2.28, 0.29, 40.48], [2.28, 8.91, 40.33], [0.64, 3.18, 39.46], [0.64, 1.01, 39.36], [0.64, 8.87, 37.33], [0.64, 0.56, 37.23], [2.3, 1.05, 36.38], [2.29, 2.9, 36.22], [2.35, 0.27, 34.68], [2.31, 8.88, 34.49], [0.64, 2.96, 33.67], [0.64, 0.76, 33.61]], "largest_force_eV_per_A": 0.047}, "run_times": ["structure search with the learned potential PET-MAD and D3 (208 atoms): 521 s on 16 vCPUs (AMD EPYC).", "r²SCAN+rVV10 potentials and edges of a bulk crystal in our DFT code, 2 runs (8 to 16 atoms): 5 to 11 s each on 16 vCPUs (AMD EPYC).", "HSE06 band edges of a bulk crystal in our DFT code, 2 runs (8 to 16 atoms): 9 to 12 s each on 16 vCPUs (AMD EPYC).", "r²SCAN+rVV10 relaxation of a slab in our DFT code, 3 runs (80 to 208 atoms): 126 to 1,186 s each on 16 vCPUs (Intel Xeon).", "r²SCAN+rVV10 single point of a slab in our DFT code, 3 runs (80 to 208 atoms): 60 to 780 s each on 16 vCPUs (AMD EPYC, Intel Xeon)."]}